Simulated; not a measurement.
{"series": "Wet etching by H₂O₂ with NH₃, as an oxidant, with 3 further water molecules: Ge–H, with H or SiH₃ on the centre", "what_changes": "the number of SiH₃ groups on the centre", "about": "These values are gathered from the members' own records, and the series may have further members that aren't given here. A pair of members is compared in the methods that have both. The methods disagree on it if two put it in opposite orders, each by more than any stated margin, and it's otherwise too close to tell if one is within that margin. Signs are counted likewise. A percentage is null where the mean size is within the margin. Agreement between methods doesn't show that they're right.", "quantities": [{"quantity": "the free-energy barrier at 25 °C, in kJ/mol, as the largest rise from the separate reactants, their complex or an intermediate", "methods_and_checks": ["Each cluster is a free molecule, whose name gives the bond that breaks after a dash, or as atoms 1 and 2 of its SMILES, and one step's rate isn't a film's etch rate. The functionals' values are def2-TZVPD single points by PySCF 2.15.1, in SMD water unless another continuum is named, on B3LYP-D4's structures, which a learned potential proposed, and with B3LYP-D4's vibrations. Any CCSD(T) is Psi4 1.11's DLPNO, with MP2's correction to the basis limit and ωB97M-V's solvation. The separate reactants are the cluster alone, and the etchant with its waters, each at 1 mol/L but for water, which is pure. Every method's barrier is along the path whose top is the lowest found by ωB97M-V, though it may start from a minimum beside that path, and every method's highest free energy is on that same path, which needn't be the lowest by the other methods. These calculations missed their check against measurements. ωB97M-V's barriers are 13 kJ/mol (17%) off on average for molecules in water, and order 49 of 53 clearly different pairs rightly, but its differences are about as far off as the measured ones are large. Against films' etch rates it's 27 kJ/mol (30%) off for Si, Ge and their compounds, and 44 (54%) too low for metals' oxides. It orders only 24 of 35 clear pairs of films rightly, and wrongly makes nitride faster than silica in dilute HF, and Ge slower than Si in H₂O₂.", "In our oxidations by peroxides, ωB97M-V is on average 14 kJ/mol (about 12% of the barrier) above CCSD(T) at 100 highest saddles whose O–O is over 1.7 Å, by up to 49, but on average level with it at 292 shorter ones. So a barrier with a long O–O is probably too high, and its choice between two mechanisms with unlike O–O lengths is unreliable.", "The products' complex is the lowest oxidised form that was found, which may lie further steps beyond the last saddle.", "The etchant's parts start together, and the cost of bringing them together from a dilute bath is left out."], "members": [{"member": "GeH₃–H", "note": "Oxidation in one step. Its zero leaves out the coming together of NH₃ and H₂O₂ from a dilute bath, whose free energy is +3 kJ/mol by ωB97M-V at 1 mol/L, from three waters round each. Its record lists a doubt.", "ωB97M-V": 164.0, "PBE0-D3(BJ)": 134.3, "r²SCAN-D4": 97.8, "LC-ωPBE-D3(BJ)": 186.3, "CCSD(T)": 141.8, "ωB97M-V in C-PCM": 179.1}, {"member": "GeH₂(SiH₃)–H", "note": "Oxidation in one step. Its zero leaves out the coming together of NH₃ and H₂O₂ from a dilute bath, whose free energy is +3 kJ/mol by ωB97M-V at 1 mol/L, from three waters round each. Its record lists a doubt.", "ωB97M-V": 159.9, "PBE0-D3(BJ)": 132.9, "r²SCAN-D4": 96.7, "LC-ωPBE-D3(BJ)": 181.5, "ωB97M-V in C-PCM": 170.5}, {"member": "GeH(SiH₃)₂–H", "note": "Oxidation in one step. Its zero leaves out the coming together of NH₃ and H₂O₂ from a dilute bath, whose free energy is +3 kJ/mol by ωB97M-V at 1 mol/L, from three waters round each. Its record lists a doubt.", "ωB97M-V": 153.9, "PBE0-D3(BJ)": 128.2, "r²SCAN-D4": 99.0, "LC-ωPBE-D3(BJ)": 173.5, "ωB97M-V in C-PCM": 166.3}, {"member": "Ge(SiH₃)₃–H", "note": "Oxidation in one step. Its zero leaves out the coming together of NH₃ and H₂O₂ from a dilute bath, whose free energy is +3 kJ/mol by ωB97M-V at 1 mol/L, from three waters round each. Its record lists a doubt.", "ωB97M-V": 152.2, "PBE0-D3(BJ)": 122.9, "r²SCAN-D4": 88.1, "LC-ωPBE-D3(BJ)": 171.8, "ωB97M-V in C-PCM": 166.9}], "agreement": {"margin": 4.0, "all methods": {"on_each_member's_sign": {"agree": 4, "disagree": 0}, "on_each_pair's_order": {"agree": 1, "disagree": 0, "too_close_to_tell": 5}}, "PBE0-D3(BJ) against ωB97M-V": {"on_each_member's_sign": {"agree": 4, "disagree": 0}, "on_each_pair's_order": {"agree": 4, "disagree": 0, "too_close_to_tell": 2}, "mean_difference": -27.9, "mean_absolute_difference_as_percent_of_the_mean_size": 17.7, "mean_absolute_difference_in_changes_between_members_as_percent_of_their_mean_size": 34.5}, "r²SCAN-D4 against ωB97M-V": {"on_each_member's_sign": {"agree": 4, "disagree": 0}, "on_each_pair's_order": {"agree": 2, "disagree": 0, "too_close_to_tell": 4}, "mean_difference": -62.1, "mean_absolute_difference_as_percent_of_the_mean_size": 39.4, "mean_absolute_difference_in_changes_between_members_as_percent_of_their_mean_size": 84.1}, "LC-ωPBE-D3(BJ) against ωB97M-V": {"on_each_member's_sign": {"agree": 4, "disagree": 0}, "on_each_pair's_order": {"agree": 5, "disagree": 0, "too_close_to_tell": 1}, "mean_difference": 20.8, "mean_absolute_difference_as_percent_of_the_mean_size": 13.2, "mean_absolute_difference_in_changes_between_members_as_percent_of_their_mean_size": 24.4}, "ωB97M-V in C-PCM against ωB97M-V": {"on_each_member's_sign": {"agree": 4, "disagree": 0}, "on_each_pair's_order": {"agree": 4, "disagree": 0, "too_close_to_tell": 2}, "mean_difference": 13.2, "mean_absolute_difference_as_percent_of_the_mean_size": 8.4, "mean_absolute_difference_in_changes_between_members_as_percent_of_their_mean_size": 38.2}}}, {"quantity": "the path's highest free energy above the separate reactants at 25 °C, in kJ/mol", "methods_and_checks": ["Each cluster is a free molecule, whose name gives the bond that breaks after a dash, or as atoms 1 and 2 of its SMILES, and one step's rate isn't a film's etch rate. The functionals' values are def2-TZVPD single points by PySCF 2.15.1, in SMD water unless another continuum is named, on B3LYP-D4's structures, which a learned potential proposed, and with B3LYP-D4's vibrations. Any CCSD(T) is Psi4 1.11's DLPNO, with MP2's correction to the basis limit and ωB97M-V's solvation. The separate reactants are the cluster alone, and the etchant with its waters, each at 1 mol/L but for water, which is pure. Every method's barrier is along the path whose top is the lowest found by ωB97M-V, though it may start from a minimum beside that path, and every method's highest free energy is on that same path, which needn't be the lowest by the other methods. These calculations missed their check against measurements. ωB97M-V's barriers are 13 kJ/mol (17%) off on average for molecules in water, and order 49 of 53 clearly different pairs rightly, but its differences are about as far off as the measured ones are large. Against films' etch rates it's 27 kJ/mol (30%) off for Si, Ge and their compounds, and 44 (54%) too low for metals' oxides. It orders only 24 of 35 clear pairs of films rightly, and wrongly makes nitride faster than silica in dilute HF, and Ge slower than Si in H₂O₂.", "In our oxidations by peroxides, ωB97M-V is on average 14 kJ/mol (about 12% of the barrier) above CCSD(T) at 100 highest saddles whose O–O is over 1.7 Å, by up to 49, but on average level with it at 292 shorter ones. So a barrier with a long O–O is probably too high, and its choice between two mechanisms with unlike O–O lengths is unreliable.", "The products' complex is the lowest oxidised form that was found, which may lie further steps beyond the last saddle.", "The etchant's parts start together, and the cost of bringing them together from a dilute bath is left out."], "members": [{"member": "GeH₃–H", "ωB97M-V": 164.0, "PBE0-D3(BJ)": 134.3, "r²SCAN-D4": 97.8, "LC-ωPBE-D3(BJ)": 186.3, "CCSD(T)": 141.8, "ωB97M-V in C-PCM": 179.1}, {"member": "GeH₂(SiH₃)–H", "ωB97M-V": 159.9, "PBE0-D3(BJ)": 132.9, "r²SCAN-D4": 96.7, "LC-ωPBE-D3(BJ)": 181.5, "ωB97M-V in C-PCM": 170.5}, {"member": "GeH(SiH₃)₂–H", "ωB97M-V": 153.9, "PBE0-D3(BJ)": 128.2, "r²SCAN-D4": 99.0, "LC-ωPBE-D3(BJ)": 173.5, "ωB97M-V in C-PCM": 166.3}, {"member": "Ge(SiH₃)₃–H", "ωB97M-V": 152.2, "PBE0-D3(BJ)": 122.9, "r²SCAN-D4": 88.1, "LC-ωPBE-D3(BJ)": 171.8, "ωB97M-V in C-PCM": 166.9}], "agreement": {"margin": 4.0, "all methods": {"on_each_member's_sign": {"agree": 4, "disagree": 0}, "on_each_pair's_order": {"agree": 1, "disagree": 0, "too_close_to_tell": 5}}, "PBE0-D3(BJ) against ωB97M-V": {"on_each_member's_sign": {"agree": 4, "disagree": 0}, "on_each_pair's_order": {"agree": 4, "disagree": 0, "too_close_to_tell": 2}, "mean_difference": -27.9, "mean_absolute_difference_as_percent_of_the_mean_size": 17.7, "mean_absolute_difference_in_changes_between_members_as_percent_of_their_mean_size": 34.5}, "r²SCAN-D4 against ωB97M-V": {"on_each_member's_sign": {"agree": 4, "disagree": 0}, "on_each_pair's_order": {"agree": 2, "disagree": 0, "too_close_to_tell": 4}, "mean_difference": -62.1, "mean_absolute_difference_as_percent_of_the_mean_size": 39.4, "mean_absolute_difference_in_changes_between_members_as_percent_of_their_mean_size": 84.1}, "LC-ωPBE-D3(BJ) against ωB97M-V": {"on_each_member's_sign": {"agree": 4, "disagree": 0}, "on_each_pair's_order": {"agree": 5, "disagree": 0, "too_close_to_tell": 1}, "mean_difference": 20.8, "mean_absolute_difference_as_percent_of_the_mean_size": 13.2, "mean_absolute_difference_in_changes_between_members_as_percent_of_their_mean_size": 24.4}, "ωB97M-V in C-PCM against ωB97M-V": {"on_each_member's_sign": {"agree": 4, "disagree": 0}, "on_each_pair's_order": {"agree": 4, "disagree": 0, "too_close_to_tell": 2}, "mean_difference": 13.2, "mean_absolute_difference_as_percent_of_the_mean_size": 8.4, "mean_absolute_difference_in_changes_between_members_as_percent_of_their_mean_size": 38.2}}}]}